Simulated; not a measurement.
{"material": "Pm-3m NbIr₃(110) on R3m BaTiO₃(11-20)", "family": "metals on semiconductors and insulators", "design": {"substrate": "BaTiO3 R3m", "film": "NbIr3", "fit": 1}, "method": "One abrupt interface between two stoichiometric slabs in vacuum, at 0 K, with the film strained to the substrate. Indices are on the axes of each space group's standard setting. Each crystal was relaxed beforehand in r²SCAN+rVV10 in VASP. The learned potential PET-MAD ranked its faces and endings, and with D3 chose the arrangement, and but for magnetic metals and some other magnets set the film's thinning and inner displacements and each slab's far face, which DFT holds as they are. r²SCAN+rVV10 in our DFT code (PAW, 480 eV, dipole correction) relaxed up to 6 Å on each side of the interface, and the same atoms of each slab alone, for up to three pairs of endings. The values are those of the pair with the highest work of separation less the cost of its two cuts, which is the potential's less what the bare slabs gain in DFT. Band edges are those of the unstrained bulk crystals in HSE06, plus any spin–orbit shift from r²SCAN in VASP, lined up by the atoms' potentials in each slab's middle, and followed to the interface along any field there.", "check_against_measurements": {"summary": "The barriers were compared with published measurements on 249 pairs, whatever face was measured and with a pair's two barriers related by its measured gap, and were 0.45 eV off for electrons and 0.53 for holes (root mean square), with the largest misses on wide gaps. Their differences between two substrates under one metal beat predicting none, though for electrons only narrowly without the gaps of over 5 eV, but those between two metals on one substrate didn't: they were 0.44 eV off against 0.38, though 70% of those measured at 0.2 eV or more had the right sign. The works were compared with those of 62 pairs, mostly from liquid drops on ceramics or glass and then raised by 28% (the median by which the solid metals' calculated surface energies exceed their liquids' measured surface tensions), and were 0.76 J/m² too high on average, most of all on nitrides, SiC and diamond, and their differences were worse than predicting none (1.04 against 0.54 J/m²). The dipole is unchecked. Where two metals' barriers were calculated to differ by 0.65 eV or more, the measured difference was typically a third of that, so a ranking of metals is the calculation's, and may not hold in real contacts. The 25 electron barriers that were calculated at 0.6 eV or less, with 1.5 eV or more for holes, were 0.5 eV too low on average. About a fifth of the library was added after this comparison: most of its magnets, ordered alloys and semimetals, every crystal of over 24 atoms, and those with Pr, Nd or a noble gas. Eleven electron barriers with those metals, seven of them Cr's, were then 0.77 eV off, or 0.43 without Cr on BN, which was 2.2 eV too low. Three more were stopped unfinished.", "properties": {"electron barrier": {"bar": "missed, with an error in a change of substrate of 0.63 eV, against a bar of 0.40 and 1.31 for predicting no change", "least_change_taken_as_resolved": "0.65 eV"}, "hole barrier": {"bar": "missed, with an error in a change of substrate of 0.80 eV, against a bar of 0.40 and 1.71 for predicting no change", "least_change_taken_as_resolved": "0.8 eV"}}, "failed": {"a barrier's change between two metals on one substrate": "an error of 0.44 eV, against a bar of 0.40 and 0.38 for predicting no change", "work of separation": "an error in a change of 1.04 J/m², against a bar of 0.45 and 0.54 for predicting no change"}}, "known_limit": "Against measurements of liquid metals on crystals with a gap, this method's works of separation did worse than predicting no change. They are those of ideal, clean faces, and can be many times the measured ones, above all on diamond, SiC and nitrides.", "warnings": ["Nothing tests how far the two crystals would react in time, or whether this interface could be grown. Other faces, endings or oxygen contents can give very different values."], "caution": "Some of these results are doubtful; see the notes after them.", "substrate": {"formula": "BaTiO3", "space_group": "R3m", "lattice_lengths_A": [5.654, 5.654, 6.944], "face": "(11-20)", "cells_in_the_ending": 1, "outer_planes_before_relaxing": "O, BaTiO at 1.4 Å, O₂ at 2.8 Å (the cut goes through a plane of O₂, and leaves it partly filled, with O)", "on_the_relaxed_bare_face": "each element's outermost atom lies at a depth of 0.0 Å for O, 1.0 Å for Ba and 1.2 Å for Ti", "hse06_gap_eV": 3.67, "r2scan_rvv10_gap_without_spin_orbit_coupling_eV": 2.6, "spin_orbit_coupling_included": true, "bare_ionisation_energy_eV": 7.01, "bare_electron_affinity_eV": 3.34}, "film": {"formula": "NbIr3", "space_group": "Pm-3m", "lattice_lengths_A": [3.888, 3.888, 3.888], "face": "(110)", "cells_in_the_ending": 1, "outer_planes_before_relaxing": "NbIr, Ir₂ at 1.4 Å, NbIr at 2.7 Å", "on_the_relaxed_bare_face": "each element's outermost atom lies at a depth of 0.0 Å for Nb and 0.0 Å for Ir", "note": "The lattice lengths are the unstrained crystal's, and the bare levels the strained film's.", "bare_work_function_eV": 4.0}, "fit": "1 cell of NbIr₃(110) on 1 of BaTiO₃(11-20), with [001] along [1-10-1], in 22.7 Å² and 55 atoms; the film is strained by +3.1% and +2.8% in the plane and −1.1% along its normal", "values": {"electron_barrier_eV": 0.21, "hole_barrier_eV": 3.46, "work_of_separation_J_per_m2": 2.2, "shortest_distance_across_A": 1.93, "interface_dipole_eV": 0.45}, "standard_errors": {"electron_barrier_eV": 0.2, "hole_barrier_eV": 0.2, "interface_dipole_eV": 0.2}, "definitions": {"electron_barrier_eV": "The substrate's conduction edge less the Fermi level.", "hole_barrier_eV": "The Fermi level less the substrate's valence edge.", "work_of_separation_J_per_m2": "The energy to part the interface into two relaxed slabs, with the film still strained.", "shortest_distance_across_A": "The shortest distance between an atom of the substrate and one of the film.", "interface_dipole_eV": "How far joining raises the film's levels against the substrate's, from where a common vacuum level puts them.", "standard_errors": "Rough allowances for tied endings, a field in a slab, charge in r²SCAN's bands or a semimetal's gap on the k-mesh. They aren't statistical, and leave out the method's own error."}, "search": ["the learned potential PET-MAD, with D3's dispersion, relaxed 32 placings of 2 pairs of endings, and has a work of separation of 2.41 J/m² for this one", "BaTiO₃ ends, before relaxing and in one cell of its face, in O, BaTiO at 1.4 Å, O₂ at 2.8 Å (the cut goes through a plane of O₂, and leaves it partly filled, with O)", "NbIr₃ ends, before relaxing and in one cell of its face, in NbIr, Ir₂ at 1.4 Å, NbIr at 2.7 Å"], "other_endings": ["in the same DFT with NbIr₃ ending in Ir₂, NbIr at 1.4 Å, Ir₂ at 2.7 Å, which ranks 0.42 J/m² behind: electron barrier 0.27 eV, hole barrier 3.40 eV, dipole +0.97 eV and work of separation 1.78 J/m², with a bare work function of 4.58 eV for NbIr₃ and Ir–O nearest across (its joined cell's furthest atom, of Ir, moved 0.19 Å; less sure, for charge in r²SCAN's own bands)"], "bonding": "shortest distance across 1.93 Å (Nb–O, the film's atom first); contacts within 1.17 times their covalent radii and 0.7 Å of both atoms' shortest: Nb–O 4.4 per nm² at 1.93 Å, Ir–Ba 13.2 per nm² at 3.69–4.00 Å", "structure": {"cell_A": [[4.002, 0.0, 0.0], [0.015, 5.664, 0.0], [0.0, 0.0, 48.0]], "symbols": "O Ba Ti O O O Ba Ti O O O Ba Ti O O O Ba Ti O O O Ba Ti O O O Ba Ti O O O Ba Ti O O Ir Ir Nb Ir Ir Ir Nb Ir Ir Ir Nb Ir Ir Ir Nb Ir Ir Ir Nb Ir", "substrate_atoms": 35, "positions_from_the_learned_potential_A": [[1.98, 4.23, 7.4], [4.0, 5.64, 8.43], [2.0, 3.03, 8.66], [3.96, 2.67, 8.58], [1.97, 4.16, 10.07], [1.96, 1.24, 9.92], [4.01, 2.82, 11.43], [2.06, 0.08, 11.37], [3.94, 5.61, 11.38], [1.96, 1.34, 12.8], [1.97, 4.17, 12.83], [4.01, 5.66, 14.23], [2.05, 2.89, 14.23], [3.94, 2.77, 14.23], [1.97, 4.17, 15.62], [1.96, 1.34, 15.66], [4.01, 2.83, 17.05], [2.04, 0.05, 17.05], [3.95, 5.6, 17.05], [1.96, 1.34, 18.45], [1.97, 4.17, 18.48], [4.01, 5.66, 19.88], [2.05, 2.89, 19.88], [3.94, 2.77, 19.88], [1.97, 4.18, 21.3], [1.96, 1.33, 21.39], [0.01, 2.78, 22.65], [2.07, 0.0, 22.72], [3.92, 5.59, 22.76], [1.92, 1.21, 24.27], [1.96, 4.09, 24.06], [3.98, 5.62, 25.87], [2.08, 2.83, 25.33], [3.91, 2.67, 25.47], [1.93, 4.1, 26.75], [3.95, 5.25, 40.6], [3.95, 2.51, 40.6], [1.95, 3.89, 39.47], [1.94, 1.05, 39.36], [3.94, 2.46, 38.01], [3.95, 5.29, 38.01], [1.94, 1.05, 36.7], [1.95, 3.88, 36.66], [3.95, 5.3, 35.3], [3.94, 2.46, 35.31], [1.95, 3.88, 33.95], [1.94, 1.05, 33.95], [3.95, 2.46, 32.57], [3.95, 5.3, 32.56], [1.94, 1.03, 31.26], [1.95, 3.88, 31.29], [3.96, 5.27, 29.75], [3.95, 2.46, 29.83], [1.95, 3.74, 28.64], [1.94, 1.07, 28.68]], "relaxed_positions_A": [[1.98, 4.23, 7.4], [4.0, 5.64, 8.43], [2.0, 3.03, 8.66], [3.96, 2.67, 8.58], [1.97, 4.16, 10.07], [1.96, 1.24, 9.92], [4.01, 2.82, 11.43], [2.06, 0.08, 11.37], [3.94, 5.61, 11.38], [1.96, 1.34, 12.8], [1.97, 4.17, 12.83], [4.01, 5.66, 14.23], [2.05, 2.89, 14.23], [3.94, 2.77, 14.23], [1.97, 4.17, 15.62], [1.96, 1.34, 15.66], [4.01, 2.83, 17.05], [2.04, 0.05, 17.05], [3.95, 5.6, 17.05], [1.96, 1.34, 18.45], [1.97, 4.17, 18.48], [4.01, 5.66, 19.88], [2.05, 2.89, 19.88], [3.94, 2.77, 19.88], [1.97, 4.19, 21.28], [1.96, 1.35, 21.37], [0.01, 2.79, 22.65], [2.06, 0.01, 22.72], [3.93, 5.59, 22.74], [1.92, 1.21, 24.26], [1.96, 4.1, 24.04], [3.99, 5.63, 25.83], [2.07, 2.85, 25.33], [3.91, 2.69, 25.44], [1.93, 4.1, 26.74], [3.95, 5.24, 40.63], [3.94, 2.5, 40.62], [1.95, 3.87, 39.5], [1.94, 1.03, 39.39], [3.94, 2.45, 38.03], [3.95, 5.28, 38.03], [1.94, 1.04, 36.73], [1.94, 3.87, 36.69], [3.95, 5.28, 35.33], [3.94, 2.45, 35.34], [1.94, 3.86, 33.97], [1.94, 1.03, 33.97], [3.94, 2.45, 32.61], [3.95, 5.28, 32.61], [1.94, 1.02, 31.3], [1.94, 3.87, 31.32], [3.95, 5.25, 29.81], [3.94, 2.47, 29.82], [1.94, 3.8, 28.65], [1.94, 1.05, 28.75]], "largest_force_eV_per_A": 0.031}, "notes_on_the_results": {"warnings": ["BaTiO₃'s bare levels, and so the dipole, are those of its partly filled plane, and may be far from a real surface's. So may the line-up, where the crystals hardly bond.", "The Fermi level has reached r²SCAN's own conduction band, whose carriers hold it back, so the barriers are less sure. The edges are read just behind the relaxed atoms."]}, "run_times": ["structure search with the learned potential PET-MAD and D3 (55 atoms): 181 s on 16 vCPUs (AMD EPYC).", "r²SCAN+rVV10 potentials and edges of a bulk crystal in our DFT code (5 atoms): 8 s on 16 vCPUs (Intel Xeon).", "HSE06 band edges of a bulk crystal in our DFT code (5 atoms): 6 s on 16 vCPUs (AMD EPYC).", "r²SCAN+rVV10 relaxation of a slab in our DFT code, 5 runs (20 to 55 atoms): 33 to 439 s each on 16 vCPUs (AMD EPYC, Intel Xeon).", "r²SCAN+rVV10 single point of a slab in our DFT code, 5 runs (20 to 55 atoms): 24 to 223 s each on 16 vCPUs (Intel Xeon)."]}